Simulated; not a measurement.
{"series": "Thermal ALD on δ-Ni₂Si(100) from Ni(CH2CHCH2)Cp", "what_changes": "the co-reactant", "about": "These values are gathered from the members' own records, and the series may have further members that aren't given here. A pair of members is compared in the methods that have both. The methods disagree on it if two put it in opposite orders, each by more than any stated margin, and it's otherwise too close to tell if one is within that margin. Signs are counted likewise. A percentage is null where the mean size is within the margin. Agreement between methods doesn't show that they're right.", "quantities": [{"quantity": "the lowest temperature at which the film grows, limited or not, in K", "methods_and_checks": ["Our own mean-field simulations of thermal ALD on one face of the film, every 25 °C from 50 to 650 °C, with rate constants from plane-wave DFT: rev-vdW-DF2's structures and vibrations, and each functional's single points. Doses are 10 Pa of the precursor for 2 s and 100 Pa of each co-reactant for 10 s. optB88-vdW is close kin to rev-vdW-DF2, and RPBE has no dispersion, which can give a molecule a false barrier to landing. The model has only the film's own surface and buries free carbon only where a quantity says so, so it can miss the decomposition that ends a real window. It assumes that by-products never return, so that an uphill cycle can run, that a dose of Si or B limits itself, and that just one layer of a compound film can react in a cycle, and mixes freely. It also assumes that H and a co-reactant's own species don't crowd the precursor's, though in DFT's layers they do. Many windows rest on that, so a note gives rev-vdW-DF2's value with shared crowding where it differs. Each cycle has its own list of steps, whose choice can change a carbon-bearing precursor's growth hundreds of times, and decide whether there is any. A full layer can jam, since a step's products need their whole size in it, which can give a false lack of growth. Growth can be very sensitive to those sizes: making one residue 7% smaller cut one cycle's a hundredfold, and giving fragments that differ only in H their own sizes, in place of one, moved some onsets by over 200 K, in several functionals alike. Growth counts as the film's where it's near its composition, the precursor doesn't go on depositing with its residues, and no one foreign solid stays favoured, with over one atom a nm² of its foreign elements on the face, through all the doses (in unlimited growth, the precursor's) of the last cycle, or of most of the last ones where they swing. One usually is after some dose, so a real film may be impure. Growth doesn't count as self-limited where a longer dose of the precursor, or of a co-reactant with Al or Zn, was found to raise the deposit steeply, to several layers. All four functionals put every checked deposition from a halide, a carbonyl or RuO4 too far uphill, by about half of its enthalpy's mean size, so a lack of growth, or etching, may be false even where they agree. This model missed our pass mark against published processes (70% of each outcome right, and temperatures within 50 K, better than guessing their median and 75% in order). So did an earlier version, whose cases guided its changes. It ran at its own doses, on flat faces, and is fitted to no case, but wasn't built blind to any. Growth counted, self-limited or not, at any temperature that the paper tried, unless one foreign solid stayed favoured. The figures are rev-vdW-DF2's. Its new cases are too few for a pass. Of 6 processes that grew the metal, it grew it in 3, but all of those are just old cases with one more dose. In 6 that grew an oxide or a nitride, it grew no metal, but nothing else either. For 7 precursors, its temperatures of decomposition were a mean 219 K from the published ones (42% of the absolute temperature; +162 K with its sign), or 120 K (23%; +40 K) if their carbon can become graphite, against 85 K for guessing their median. Many of the published ones are only upper bounds, and one is disputed. On the old cases, which are no test of the changes, it grew the metal in 19 of the 24 that did (RPBE in 4, and rev-vdW-DF2 in 2 if every adsorbate crowds every other), and wrongly in 3 of the 11 that didn't. It was off by 78 K (16%; +58 K) in 18 lowest reported temperatures of growth, against 47 K for guessing, and by 267 K (50%; +255 K) in 8 of decomposition, or 126 K (24%; +37 K) with graphite, against 86 K. Temperatures outside 50 to 650 °C count as those ends, and without graphite 9 of the 15 precursors didn't decompose below 650 °C. Most of the processes that grew the metal burn the ligands of Ru, Rh or Ir, and none confirms the model's growth from a chloride, or of a silicide or an aluminide. The model also missed our pass mark on published processes for Co, Cu, Ni, Pt, W and four nitrides, with no silicide or aluminide among them. They were listed beforehand, but the model was then changed after runs on closely related cycles, and a few weren't calculated. In rev-vdW-DF2 it grew the metal in 13 of 15 that did (7 if every adsorbate crowds every other, and 4 in RPBE), though two of those were only a Cu precursor's own decomposition. The count stayed at 13 until more of nitrogen's steps were added, which made it 14, but that came after these results had been seen, so the gain is no test. It grew the metal in just 2 of 12 more that had been set aside as poorer tests. It grew a conducting nitride in 2 of 10 that did, and only from 450 °C. Of 28 that gave an oxide, another nitride or nothing, it wrongly grew the conductor in 11 (4 with that crowding), and nothing in 14. With O₂ or O₃ as the only co-reactant, all 12 processes of Co, Cu, Ni and W really gave oxides, but it gave the metal in 7. It was off by a mean 122 K (23% of the absolute temperature; +89 K with its sign) in 11 lowest reported temperatures of growth, most of all on the nitrides, against 79 K for guessing their median. In 11 temperatures of decomposition, many only bounds and none on Cu or Ni, it was off by 264 K (51%; +264 K), or 135 K (26%; +84 K) with graphite, against 66 K. Those figures count as 650 °C the 2 that didn't grow below that, and the 7 that didn't decompose (1 with graphite)."], "members": [{"member": "Si2Cl6 and then H2", "note": "None up to 923 K in RPBE. With shared crowding, none. At 275 °C rev-vdW-DF2 favours solid C after Ni(CH2CHCH2)Cp, by 1.60 eV an atom; and C after Si2Cl6, by 1.66 eV an atom. The model keeps such atoms on top, for another dose to remove, so a real film may be less pure, or that solid. Any metal from the precursor by itself grows at this compound face's rates, though it would soon cover the face, so such growth may be false. As the precursor lands, a ligand already lets go of much of its hold on the metal, so its binding includes that, and its first barriers aren't those of the whole molecule. Whether a search finds such a form is partly chance, and can make similar precursors' binding differ by over 2 eV. The precursor's carbon has no sink in the model's main runs, so any that stays shuts the face, and limits the growth by assumption. A lack of deposition by the precursor alone, or a window's upper end, is therefore no sign that it's stable. In the other limit, if its carbon can also become graphite with no barrier, which may be too easy, the precursor alone first goes on depositing at 475 °C in rev-vdW-DF2. Only bare C atoms and chains become graphite, so any other fragments can jam the face, and delay that by over 100 K. In rev-vdW-DF2 at 150 to 400 °C a dose converts or removes nearly all of the main solid in the one layer within reach, so with a deeper reach it might go on.", "rev-vdW-DF2": 398.0, "r²SCAN+rVV10": 498.0, "optB88-vdW": 423.0}, {"member": "Si2H6", "note": "None up to 923 K in rev-vdW-DF2, r²SCAN+rVV10, optB88-vdW and RPBE. Any metal from the precursor by itself grows at this compound face's rates, though it would soon cover the face, so such growth may be false. As the precursor lands, a ligand already lets go of much of its hold on the metal, so its binding includes that, and its first barriers aren't those of the whole molecule. Whether a search finds such a form is partly chance, and can make similar precursors' binding differ by over 2 eV. The precursor's carbon has no sink in the model's main runs, so any that stays shuts the face, and limits the growth by assumption. A lack of deposition by the precursor alone, or a window's upper end, is therefore no sign that it's stable. In the other limit, if its carbon can also become graphite with no barrier, which may be too easy, the precursor alone first goes on depositing at 475 °C in rev-vdW-DF2. Only bare C atoms and chains become graphite, so any other fragments can jam the face, and delay that by over 100 K. Near or below the simulated amounts of Si*, DFT's layers rebuild the face or react, so their saturation is unsure, and a real face may go on reacting."}, {"member": "Si3H8", "note": "None up to 923 K in rev-vdW-DF2, r²SCAN+rVV10, optB88-vdW and RPBE. Any metal from the precursor by itself grows at this compound face's rates, though it would soon cover the face, so such growth may be false. As the precursor lands, a ligand already lets go of much of its hold on the metal, so its binding includes that, and its first barriers aren't those of the whole molecule. Whether a search finds such a form is partly chance, and can make similar precursors' binding differ by over 2 eV. The precursor's carbon has no sink in the model's main runs, so any that stays shuts the face, and limits the growth by assumption. A lack of deposition by the precursor alone, or a window's upper end, is therefore no sign that it's stable. In the other limit, if its carbon can also become graphite with no barrier, which may be too easy, the precursor alone first goes on depositing at 475 °C in rev-vdW-DF2. Only bare C atoms and chains become graphite, so any other fragments can jam the face, and delay that by over 100 K. Near or below the simulated amounts of Si*, DFT's layers rebuild the face or react, so their saturation is unsure, and a real face may go on reacting."}, {"member": "SiCl4 and then H2", "note": "With shared crowding, 823 K. At 275 °C rev-vdW-DF2 favours solid C after Ni(CH2CHCH2)Cp, by 1.60 eV an atom; and C after SiCl4, by 1.66 eV an atom. The model keeps such atoms on top, for another dose to remove, so a real film may be less pure, or that solid. Any metal from the precursor by itself grows at this compound face's rates, though it would soon cover the face, so such growth may be false. As the precursor lands, a ligand already lets go of much of its hold on the metal, so its binding includes that, and its first barriers aren't those of the whole molecule. Whether a search finds such a form is partly chance, and can make similar precursors' binding differ by over 2 eV. The precursor's carbon has no sink in the model's main runs, so any that stays shuts the face, and limits the growth by assumption. A lack of deposition by the precursor alone, or a window's upper end, is therefore no sign that it's stable. In the other limit, if its carbon can also become graphite with no barrier, which may be too easy, the precursor alone first goes on depositing at 475 °C in rev-vdW-DF2. Only bare C atoms and chains become graphite, so any other fragments can jam the face, and delay that by over 100 K. In rev-vdW-DF2 at 150 and 225 to 400 °C a dose converts or removes nearly all of the main solid in the one layer within reach, so with a deeper reach it might go on.", "rev-vdW-DF2": 423.0, "r²SCAN+rVV10": 523.0, "optB88-vdW": 448.0, "RPBE": 898.0}, {"member": "SiH2Cl2", "note": "None up to 923 K in rev-vdW-DF2, r²SCAN+rVV10, optB88-vdW and RPBE. Any metal from the precursor by itself grows at this compound face's rates, though it would soon cover the face, so such growth may be false. As the precursor lands, a ligand already lets go of much of its hold on the metal, so its binding includes that, and its first barriers aren't those of the whole molecule. Whether a search finds such a form is partly chance, and can make similar precursors' binding differ by over 2 eV. The precursor's carbon has no sink in the model's main runs, so any that stays shuts the face, and limits the growth by assumption. A lack of deposition by the precursor alone, or a window's upper end, is therefore no sign that it's stable. In the other limit, if its carbon can also become graphite with no barrier, which may be too easy, the precursor alone first goes on depositing at 475 °C in rev-vdW-DF2. Only bare C atoms and chains become graphite, so any other fragments can jam the face, and delay that by over 100 K. "}, {"member": "SiH2I2", "note": "None up to 923 K in rev-vdW-DF2, r²SCAN+rVV10, optB88-vdW and RPBE. Any metal from the precursor by itself grows at this compound face's rates, though it would soon cover the face, so such growth may be false. As the precursor lands, a ligand already lets go of much of its hold on the metal, so its binding includes that, and its first barriers aren't those of the whole molecule. Whether a search finds such a form is partly chance, and can make similar precursors' binding differ by over 2 eV. The precursor's carbon has no sink in the model's main runs, so any that stays shuts the face, and limits the growth by assumption. A lack of deposition by the precursor alone, or a window's upper end, is therefore no sign that it's stable. In the other limit, if its carbon can also become graphite with no barrier, which may be too easy, the precursor alone first goes on depositing at 475 °C in rev-vdW-DF2. Only bare C atoms and chains become graphite, so any other fragments can jam the face, and delay that by over 100 K. Near or below the simulated amounts of Si*, DFT's layers rebuild the face or react, so their saturation is unsure, and a real face may go on reacting."}, {"member": "SiH3CH3", "note": "None up to 923 K in rev-vdW-DF2, r²SCAN+rVV10, optB88-vdW and RPBE. Any metal from the precursor by itself grows at this compound face's rates, though it would soon cover the face, so such growth may be false. As the precursor lands, a ligand already lets go of much of its hold on the metal, so its binding includes that, and its first barriers aren't those of the whole molecule. Whether a search finds such a form is partly chance, and can make similar precursors' binding differ by over 2 eV. The precursor's carbon has no sink in the model's main runs, so any that stays shuts the face, and limits the growth by assumption. A lack of deposition by the precursor alone, or a window's upper end, is therefore no sign that it's stable. In the other limit, if its carbon can also become graphite with no barrier, which may be too easy, the precursor alone first goes on depositing at 475 °C in rev-vdW-DF2. Only bare C atoms and chains become graphite, so any other fragments can jam the face, and delay that by over 100 K. Near or below the simulated amounts of Si*, DFT's layers rebuild the face or react, so their saturation is unsure, and a real face may go on reacting."}, {"member": "SiH3Cl", "note": "None up to 923 K in rev-vdW-DF2, r²SCAN+rVV10, optB88-vdW and RPBE. Any metal from the precursor by itself grows at this compound face's rates, though it would soon cover the face, so such growth may be false. As the precursor lands, a ligand already lets go of much of its hold on the metal, so its binding includes that, and its first barriers aren't those of the whole molecule. Whether a search finds such a form is partly chance, and can make similar precursors' binding differ by over 2 eV. The precursor's carbon has no sink in the model's main runs, so any that stays shuts the face, and limits the growth by assumption. A lack of deposition by the precursor alone, or a window's upper end, is therefore no sign that it's stable. In the other limit, if its carbon can also become graphite with no barrier, which may be too easy, the precursor alone first goes on depositing at 475 °C in rev-vdW-DF2. Only bare C atoms and chains become graphite, so any other fragments can jam the face, and delay that by over 100 K. Near or below the simulated amounts of Si* and SiCl*, DFT's layers rebuild the face or react, so their saturation is unsure, and a real face may go on reacting."}, {"member": "SiH3N(CH3)2", "note": "None up to 923 K in rev-vdW-DF2, r²SCAN+rVV10, optB88-vdW and RPBE. Any metal from the precursor by itself grows at this compound face's rates, though it would soon cover the face, so such growth may be false. As the precursor lands, a ligand already lets go of much of its hold on the metal, so its binding includes that, and its first barriers aren't those of the whole molecule. Whether a search finds such a form is partly chance, and can make similar precursors' binding differ by over 2 eV. The precursor's carbon has no sink in the model's main runs, so any that stays shuts the face, and limits the growth by assumption. A lack of deposition by the precursor alone, or a window's upper end, is therefore no sign that it's stable. In the other limit, if its carbon can also become graphite with no barrier, which may be too easy, the precursor alone first goes on depositing at 475 °C in rev-vdW-DF2. Only bare C atoms and chains become graphite, so any other fragments can jam the face, and delay that by over 100 K. Near or below the simulated amounts of Si*, DFT's layers rebuild the face or react, so their saturation is unsure, and a real face may go on reacting."}, {"member": "SiH4", "note": "None up to 923 K in rev-vdW-DF2, r²SCAN+rVV10, optB88-vdW and RPBE. Any metal from the precursor by itself grows at this compound face's rates, though it would soon cover the face, so such growth may be false. As the precursor lands, a ligand already lets go of much of its hold on the metal, so its binding includes that, and its first barriers aren't those of the whole molecule. Whether a search finds such a form is partly chance, and can make similar precursors' binding differ by over 2 eV. The precursor's carbon has no sink in the model's main runs, so any that stays shuts the face, and limits the growth by assumption. A lack of deposition by the precursor alone, or a window's upper end, is therefore no sign that it's stable. In the other limit, if its carbon can also become graphite with no barrier, which may be too easy, the precursor alone first goes on depositing at 475 °C in rev-vdW-DF2. Only bare C atoms and chains become graphite, so any other fragments can jam the face, and delay that by over 100 K. Near or below the simulated amounts of Si*, DFT's layers rebuild the face or react, so their saturation is unsure, and a real face may go on reacting."}, {"member": "SiH4 and then H2", "note": "None up to 923 K in rev-vdW-DF2, r²SCAN+rVV10, optB88-vdW and RPBE. Any metal from the precursor by itself grows at this compound face's rates, though it would soon cover the face, so such growth may be false. As the precursor lands, a ligand already lets go of much of its hold on the metal, so its binding includes that, and its first barriers aren't those of the whole molecule. Whether a search finds such a form is partly chance, and can make similar precursors' binding differ by over 2 eV. The precursor's carbon has no sink in the model's main runs, so any that stays shuts the face, and limits the growth by assumption. A lack of deposition by the precursor alone, or a window's upper end, is therefore no sign that it's stable. In the other limit, if its carbon can also become graphite with no barrier, which may be too easy, the precursor alone first goes on depositing at 475 °C in rev-vdW-DF2. Only bare C atoms and chains become graphite, so any other fragments can jam the face, and delay that by over 100 K. Near or below the simulated amounts of Si*, DFT's layers rebuild the face or react, so their saturation is unsure, and a real face may go on reacting."}, {"member": "SiHCl3 and then H2", "note": "With shared crowding, 373 K. At 275 °C rev-vdW-DF2 favours solid C after Ni(CH2CHCH2)Cp, by 1.60 eV an atom; and C after SiHCl3, by 1.29 eV an atom. The model keeps such atoms on top, for another dose to remove, so a real film may be less pure, or that solid. Any metal from the precursor by itself grows at this compound face's rates, though it would soon cover the face, so such growth may be false. As the precursor lands, a ligand already lets go of much of its hold on the metal, so its binding includes that, and its first barriers aren't those of the whole molecule. Whether a search finds such a form is partly chance, and can make similar precursors' binding differ by over 2 eV. The precursor's carbon has no sink in the model's main runs, so any that stays shuts the face, and limits the growth by assumption. A lack of deposition by the precursor alone, or a window's upper end, is therefore no sign that it's stable. In the other limit, if its carbon can also become graphite with no barrier, which may be too easy, the precursor alone first goes on depositing at 475 °C in rev-vdW-DF2. Only bare C atoms and chains become graphite, so any other fragments can jam the face, and delay that by over 100 K. At 200 °C in r²SCAN+rVV10 the cycles don't settle, but swing, and their mean is given. Such swings need the model's uniform layer, and may not be real. Up to 400 °C the film is etched as NiCl2 in only some functionals (325 to 400 °C in RPBE), so that may be their error. At 325 °C that gas's vapour pressure is about 1e-2 Pa in rev-vdW-DF2, 1e-7 Pa in r²SCAN+rVV10, 1e-3 Pa in optB88-vdW and 1e8 Pa in RPBE. In rev-vdW-DF2 at 175 to 400 °C a dose converts or removes nearly all of the main solid in the one layer within reach, so with a deeper reach it might go on.", "rev-vdW-DF2": 398.0, "r²SCAN+rVV10": 398.0, "optB88-vdW": 398.0, "RPBE": 373.0}], "agreement": {"margin": 25.0, "all methods but RPBE": {"on_each_member's_sign": {"agree": 3, "disagree": 0}, "on_each_pair's_order": {"agree": 0, "disagree": 0, "too_close_to_tell": 3}}, "all methods": {"on_each_member's_sign": {"agree": 3, "disagree": 0}, "on_each_pair's_order": {"agree": 0, "disagree": 0, "too_close_to_tell": 3}}, "r²SCAN+rVV10 against rev-vdW-DF2": {"on_each_member's_sign": {"agree": 3, "disagree": 0}, "on_each_pair's_order": {"agree": 0, "disagree": 0, "too_close_to_tell": 3}, "mean_difference": 66.7, "mean_absolute_difference_as_percent_of_the_mean_size": 16.4, "mean_absolute_difference_in_changes_between_members_as_percent_of_their_mean_size": null}, "optB88-vdW against rev-vdW-DF2": {"on_each_member's_sign": {"agree": 3, "disagree": 0}, "on_each_pair's_order": {"agree": 0, "disagree": 0, "too_close_to_tell": 3}, "mean_difference": 16.7, "mean_absolute_difference_as_percent_of_the_mean_size": 4.1, "mean_absolute_difference_in_changes_between_members_as_percent_of_their_mean_size": null}, "RPBE against rev-vdW-DF2": {"on_each_member's_sign": {"agree": 2, "disagree": 0}, "on_each_pair's_order": {"agree": 0, "disagree": 0, "too_close_to_tell": 1}, "mean_difference": 225.0, "mean_absolute_difference_as_percent_of_the_mean_size": 60.9, "mean_absolute_difference_in_changes_between_members_as_percent_of_their_mean_size": null}}}, {"quantity": "the width of the film's window of self-limited growth up to 400 °C, in K (25 for each temperature in it)", "methods_and_checks": ["Our own mean-field simulations of thermal ALD on one face of the film, every 25 °C from 50 to 650 °C, with rate constants from plane-wave DFT: rev-vdW-DF2's structures and vibrations, and each functional's single points. Doses are 10 Pa of the precursor for 2 s and 100 Pa of each co-reactant for 10 s. optB88-vdW is close kin to rev-vdW-DF2, and RPBE has no dispersion, which can give a molecule a false barrier to landing. The model has only the film's own surface and buries free carbon only where a quantity says so, so it can miss the decomposition that ends a real window. It assumes that by-products never return, so that an uphill cycle can run, that a dose of Si or B limits itself, and that just one layer of a compound film can react in a cycle, and mixes freely. It also assumes that H and a co-reactant's own species don't crowd the precursor's, though in DFT's layers they do. Many windows rest on that, so a note gives rev-vdW-DF2's value with shared crowding where it differs. Each cycle has its own list of steps, whose choice can change a carbon-bearing precursor's growth hundreds of times, and decide whether there is any. A full layer can jam, since a step's products need their whole size in it, which can give a false lack of growth. Growth can be very sensitive to those sizes: making one residue 7% smaller cut one cycle's a hundredfold, and giving fragments that differ only in H their own sizes, in place of one, moved some onsets by over 200 K, in several functionals alike. Growth counts as the film's where it's near its composition, the precursor doesn't go on depositing with its residues, and no one foreign solid stays favoured, with over one atom a nm² of its foreign elements on the face, through all the doses (in unlimited growth, the precursor's) of the last cycle, or of most of the last ones where they swing. One usually is after some dose, so a real film may be impure. Growth doesn't count as self-limited where a longer dose of the precursor, or of a co-reactant with Al or Zn, was found to raise the deposit steeply, to several layers. All four functionals put every checked deposition from a halide, a carbonyl or RuO4 too far uphill, by about half of its enthalpy's mean size, so a lack of growth, or etching, may be false even where they agree. This model missed our pass mark against published processes (70% of each outcome right, and temperatures within 50 K, better than guessing their median and 75% in order). So did an earlier version, whose cases guided its changes. It ran at its own doses, on flat faces, and is fitted to no case, but wasn't built blind to any. Growth counted, self-limited or not, at any temperature that the paper tried, unless one foreign solid stayed favoured. The figures are rev-vdW-DF2's. Its new cases are too few for a pass. Of 6 processes that grew the metal, it grew it in 3, but all of those are just old cases with one more dose. In 6 that grew an oxide or a nitride, it grew no metal, but nothing else either. For 7 precursors, its temperatures of decomposition were a mean 219 K from the published ones (42% of the absolute temperature; +162 K with its sign), or 120 K (23%; +40 K) if their carbon can become graphite, against 85 K for guessing their median. Many of the published ones are only upper bounds, and one is disputed. On the old cases, which are no test of the changes, it grew the metal in 19 of the 24 that did (RPBE in 4, and rev-vdW-DF2 in 2 if every adsorbate crowds every other), and wrongly in 3 of the 11 that didn't. It was off by 78 K (16%; +58 K) in 18 lowest reported temperatures of growth, against 47 K for guessing, and by 267 K (50%; +255 K) in 8 of decomposition, or 126 K (24%; +37 K) with graphite, against 86 K. Temperatures outside 50 to 650 °C count as those ends, and without graphite 9 of the 15 precursors didn't decompose below 650 °C. Most of the processes that grew the metal burn the ligands of Ru, Rh or Ir, and none confirms the model's growth from a chloride, or of a silicide or an aluminide. The model also missed our pass mark on published processes for Co, Cu, Ni, Pt, W and four nitrides, with no silicide or aluminide among them. They were listed beforehand, but the model was then changed after runs on closely related cycles, and a few weren't calculated. In rev-vdW-DF2 it grew the metal in 13 of 15 that did (7 if every adsorbate crowds every other, and 4 in RPBE), though two of those were only a Cu precursor's own decomposition. The count stayed at 13 until more of nitrogen's steps were added, which made it 14, but that came after these results had been seen, so the gain is no test. It grew the metal in just 2 of 12 more that had been set aside as poorer tests. It grew a conducting nitride in 2 of 10 that did, and only from 450 °C. Of 28 that gave an oxide, another nitride or nothing, it wrongly grew the conductor in 11 (4 with that crowding), and nothing in 14. With O₂ or O₃ as the only co-reactant, all 12 processes of Co, Cu, Ni and W really gave oxides, but it gave the metal in 7. It was off by a mean 122 K (23% of the absolute temperature; +89 K with its sign) in 11 lowest reported temperatures of growth, most of all on the nitrides, against 79 K for guessing their median. In 11 temperatures of decomposition, many only bounds and none on Cu or Ni, it was off by 264 K (51%; +264 K), or 135 K (26%; +84 K) with graphite, against 66 K. Those figures count as 650 °C the 2 that didn't grow below that, and the 7 that didn't decompose (1 with graphite)."], "members": [{"member": "Si2Cl6 and then H2", "note": "With shared crowding, 0 K. At 275 °C rev-vdW-DF2 favours solid C after Ni(CH2CHCH2)Cp, by 1.60 eV an atom; and C after Si2Cl6, by 1.66 eV an atom. The model keeps such atoms on top, for another dose to remove, so a real film may be less pure, or that solid. Any metal from the precursor by itself grows at this compound face's rates, though it would soon cover the face, so such growth may be false. As the precursor lands, a ligand already lets go of much of its hold on the metal, so its binding includes that, and its first barriers aren't those of the whole molecule. Whether a search finds such a form is partly chance, and can make similar precursors' binding differ by over 2 eV. The precursor's carbon has no sink in the model's main runs, so any that stays shuts the face, and limits the growth by assumption. A lack of deposition by the precursor alone, or a window's upper end, is therefore no sign that it's stable. In the other limit, if its carbon can also become graphite with no barrier, which may be too easy, the precursor alone first goes on depositing at 475 °C in rev-vdW-DF2. Only bare C atoms and chains become graphite, so any other fragments can jam the face, and delay that by over 100 K. In rev-vdW-DF2 at 150 to 400 °C a dose converts or removes nearly all of the main solid in the one layer within reach, so with a deeper reach it might go on.", "rev-vdW-DF2": 300.0, "r²SCAN+rVV10": 200.0, "optB88-vdW": 275.0, "RPBE": 0.0}, {"member": "Si2H6", "note": "Any metal from the precursor by itself grows at this compound face's rates, though it would soon cover the face, so such growth may be false. As the precursor lands, a ligand already lets go of much of its hold on the metal, so its binding includes that, and its first barriers aren't those of the whole molecule. Whether a search finds such a form is partly chance, and can make similar precursors' binding differ by over 2 eV. The precursor's carbon has no sink in the model's main runs, so any that stays shuts the face, and limits the growth by assumption. A lack of deposition by the precursor alone, or a window's upper end, is therefore no sign that it's stable. In the other limit, if its carbon can also become graphite with no barrier, which may be too easy, the precursor alone first goes on depositing at 475 °C in rev-vdW-DF2. Only bare C atoms and chains become graphite, so any other fragments can jam the face, and delay that by over 100 K. Near or below the simulated amounts of Si*, DFT's layers rebuild the face or react, so their saturation is unsure, and a real face may go on reacting.", "rev-vdW-DF2": 0.0, "r²SCAN+rVV10": 0.0, "optB88-vdW": 0.0, "RPBE": 0.0}, {"member": "Si3H8", "note": "Any metal from the precursor by itself grows at this compound face's rates, though it would soon cover the face, so such growth may be false. As the precursor lands, a ligand already lets go of much of its hold on the metal, so its binding includes that, and its first barriers aren't those of the whole molecule. Whether a search finds such a form is partly chance, and can make similar precursors' binding differ by over 2 eV. The precursor's carbon has no sink in the model's main runs, so any that stays shuts the face, and limits the growth by assumption. A lack of deposition by the precursor alone, or a window's upper end, is therefore no sign that it's stable. In the other limit, if its carbon can also become graphite with no barrier, which may be too easy, the precursor alone first goes on depositing at 475 °C in rev-vdW-DF2. Only bare C atoms and chains become graphite, so any other fragments can jam the face, and delay that by over 100 K. Near or below the simulated amounts of Si*, DFT's layers rebuild the face or react, so their saturation is unsure, and a real face may go on reacting.", "rev-vdW-DF2": 0.0, "r²SCAN+rVV10": 0.0, "optB88-vdW": 0.0, "RPBE": 0.0}, {"member": "SiCl4 and then H2", "note": "With shared crowding, 0 K. At 275 °C rev-vdW-DF2 favours solid C after Ni(CH2CHCH2)Cp, by 1.60 eV an atom; and C after SiCl4, by 1.66 eV an atom. The model keeps such atoms on top, for another dose to remove, so a real film may be less pure, or that solid. Any metal from the precursor by itself grows at this compound face's rates, though it would soon cover the face, so such growth may be false. As the precursor lands, a ligand already lets go of much of its hold on the metal, so its binding includes that, and its first barriers aren't those of the whole molecule. Whether a search finds such a form is partly chance, and can make similar precursors' binding differ by over 2 eV. The precursor's carbon has no sink in the model's main runs, so any that stays shuts the face, and limits the growth by assumption. A lack of deposition by the precursor alone, or a window's upper end, is therefore no sign that it's stable. In the other limit, if its carbon can also become graphite with no barrier, which may be too easy, the precursor alone first goes on depositing at 475 °C in rev-vdW-DF2. Only bare C atoms and chains become graphite, so any other fragments can jam the face, and delay that by over 100 K. In rev-vdW-DF2 at 150 and 225 to 400 °C a dose converts or removes nearly all of the main solid in the one layer within reach, so with a deeper reach it might go on.", "rev-vdW-DF2": 275.0, "r²SCAN+rVV10": 175.0, "optB88-vdW": 250.0, "RPBE": 0.0}, {"member": "SiH2Cl2", "note": "Any metal from the precursor by itself grows at this compound face's rates, though it would soon cover the face, so such growth may be false. As the precursor lands, a ligand already lets go of much of its hold on the metal, so its binding includes that, and its first barriers aren't those of the whole molecule. Whether a search finds such a form is partly chance, and can make similar precursors' binding differ by over 2 eV. The precursor's carbon has no sink in the model's main runs, so any that stays shuts the face, and limits the growth by assumption. A lack of deposition by the precursor alone, or a window's upper end, is therefore no sign that it's stable. In the other limit, if its carbon can also become graphite with no barrier, which may be too easy, the precursor alone first goes on depositing at 475 °C in rev-vdW-DF2. Only bare C atoms and chains become graphite, so any other fragments can jam the face, and delay that by over 100 K. ", "rev-vdW-DF2": 0.0, "r²SCAN+rVV10": 0.0, "optB88-vdW": 0.0, "RPBE": 0.0}, {"member": "SiH2I2", "note": "Any metal from the precursor by itself grows at this compound face's rates, though it would soon cover the face, so such growth may be false. As the precursor lands, a ligand already lets go of much of its hold on the metal, so its binding includes that, and its first barriers aren't those of the whole molecule. Whether a search finds such a form is partly chance, and can make similar precursors' binding differ by over 2 eV. The precursor's carbon has no sink in the model's main runs, so any that stays shuts the face, and limits the growth by assumption. A lack of deposition by the precursor alone, or a window's upper end, is therefore no sign that it's stable. In the other limit, if its carbon can also become graphite with no barrier, which may be too easy, the precursor alone first goes on depositing at 475 °C in rev-vdW-DF2. Only bare C atoms and chains become graphite, so any other fragments can jam the face, and delay that by over 100 K. Near or below the simulated amounts of Si*, DFT's layers rebuild the face or react, so their saturation is unsure, and a real face may go on reacting.", "rev-vdW-DF2": 0.0, "r²SCAN+rVV10": 0.0, "optB88-vdW": 0.0, "RPBE": 0.0}, {"member": "SiH3CH3", "note": "Any metal from the precursor by itself grows at this compound face's rates, though it would soon cover the face, so such growth may be false. As the precursor lands, a ligand already lets go of much of its hold on the metal, so its binding includes that, and its first barriers aren't those of the whole molecule. Whether a search finds such a form is partly chance, and can make similar precursors' binding differ by over 2 eV. The precursor's carbon has no sink in the model's main runs, so any that stays shuts the face, and limits the growth by assumption. A lack of deposition by the precursor alone, or a window's upper end, is therefore no sign that it's stable. In the other limit, if its carbon can also become graphite with no barrier, which may be too easy, the precursor alone first goes on depositing at 475 °C in rev-vdW-DF2. Only bare C atoms and chains become graphite, so any other fragments can jam the face, and delay that by over 100 K. Near or below the simulated amounts of Si*, DFT's layers rebuild the face or react, so their saturation is unsure, and a real face may go on reacting.", "rev-vdW-DF2": 0.0, "r²SCAN+rVV10": 0.0, "optB88-vdW": 0.0, "RPBE": 0.0}, {"member": "SiH3Cl", "note": "Any metal from the precursor by itself grows at this compound face's rates, though it would soon cover the face, so such growth may be false. As the precursor lands, a ligand already lets go of much of its hold on the metal, so its binding includes that, and its first barriers aren't those of the whole molecule. Whether a search finds such a form is partly chance, and can make similar precursors' binding differ by over 2 eV. The precursor's carbon has no sink in the model's main runs, so any that stays shuts the face, and limits the growth by assumption. A lack of deposition by the precursor alone, or a window's upper end, is therefore no sign that it's stable. In the other limit, if its carbon can also become graphite with no barrier, which may be too easy, the precursor alone first goes on depositing at 475 °C in rev-vdW-DF2. Only bare C atoms and chains become graphite, so any other fragments can jam the face, and delay that by over 100 K. Near or below the simulated amounts of Si* and SiCl*, DFT's layers rebuild the face or react, so their saturation is unsure, and a real face may go on reacting.", "rev-vdW-DF2": 0.0, "r²SCAN+rVV10": 0.0, "optB88-vdW": 0.0, "RPBE": 0.0}, {"member": "SiH3N(CH3)2", "note": "Any metal from the precursor by itself grows at this compound face's rates, though it would soon cover the face, so such growth may be false. As the precursor lands, a ligand already lets go of much of its hold on the metal, so its binding includes that, and its first barriers aren't those of the whole molecule. Whether a search finds such a form is partly chance, and can make similar precursors' binding differ by over 2 eV. The precursor's carbon has no sink in the model's main runs, so any that stays shuts the face, and limits the growth by assumption. A lack of deposition by the precursor alone, or a window's upper end, is therefore no sign that it's stable. In the other limit, if its carbon can also become graphite with no barrier, which may be too easy, the precursor alone first goes on depositing at 475 °C in rev-vdW-DF2. Only bare C atoms and chains become graphite, so any other fragments can jam the face, and delay that by over 100 K. Near or below the simulated amounts of Si*, DFT's layers rebuild the face or react, so their saturation is unsure, and a real face may go on reacting.", "rev-vdW-DF2": 0.0, "r²SCAN+rVV10": 0.0, "optB88-vdW": 0.0, "RPBE": 0.0}, {"member": "SiH4", "note": "Any metal from the precursor by itself grows at this compound face's rates, though it would soon cover the face, so such growth may be false. As the precursor lands, a ligand already lets go of much of its hold on the metal, so its binding includes that, and its first barriers aren't those of the whole molecule. Whether a search finds such a form is partly chance, and can make similar precursors' binding differ by over 2 eV. The precursor's carbon has no sink in the model's main runs, so any that stays shuts the face, and limits the growth by assumption. A lack of deposition by the precursor alone, or a window's upper end, is therefore no sign that it's stable. In the other limit, if its carbon can also become graphite with no barrier, which may be too easy, the precursor alone first goes on depositing at 475 °C in rev-vdW-DF2. Only bare C atoms and chains become graphite, so any other fragments can jam the face, and delay that by over 100 K. Near or below the simulated amounts of Si*, DFT's layers rebuild the face or react, so their saturation is unsure, and a real face may go on reacting.", "rev-vdW-DF2": 0.0, "r²SCAN+rVV10": 0.0, "optB88-vdW": 0.0, "RPBE": 0.0}, {"member": "SiH4 and then H2", "note": "Any metal from the precursor by itself grows at this compound face's rates, though it would soon cover the face, so such growth may be false. As the precursor lands, a ligand already lets go of much of its hold on the metal, so its binding includes that, and its first barriers aren't those of the whole molecule. Whether a search finds such a form is partly chance, and can make similar precursors' binding differ by over 2 eV. The precursor's carbon has no sink in the model's main runs, so any that stays shuts the face, and limits the growth by assumption. A lack of deposition by the precursor alone, or a window's upper end, is therefore no sign that it's stable. In the other limit, if its carbon can also become graphite with no barrier, which may be too easy, the precursor alone first goes on depositing at 475 °C in rev-vdW-DF2. Only bare C atoms and chains become graphite, so any other fragments can jam the face, and delay that by over 100 K. Near or below the simulated amounts of Si*, DFT's layers rebuild the face or react, so their saturation is unsure, and a real face may go on reacting.", "rev-vdW-DF2": 0.0, "r²SCAN+rVV10": 0.0, "optB88-vdW": 0.0, "RPBE": 0.0}, {"member": "SiHCl3 and then H2", "note": "With shared crowding, 225 K. At 275 °C rev-vdW-DF2 favours solid C after Ni(CH2CHCH2)Cp, by 1.60 eV an atom; and C after SiHCl3, by 1.29 eV an atom. The model keeps such atoms on top, for another dose to remove, so a real film may be less pure, or that solid. Any metal from the precursor by itself grows at this compound face's rates, though it would soon cover the face, so such growth may be false. As the precursor lands, a ligand already lets go of much of its hold on the metal, so its binding includes that, and its first barriers aren't those of the whole molecule. Whether a search finds such a form is partly chance, and can make similar precursors' binding differ by over 2 eV. The precursor's carbon has no sink in the model's main runs, so any that stays shuts the face, and limits the growth by assumption. A lack of deposition by the precursor alone, or a window's upper end, is therefore no sign that it's stable. In the other limit, if its carbon can also become graphite with no barrier, which may be too easy, the precursor alone first goes on depositing at 475 °C in rev-vdW-DF2. Only bare C atoms and chains become graphite, so any other fragments can jam the face, and delay that by over 100 K. At 200 °C in r²SCAN+rVV10 the cycles don't settle, but swing, and their mean is given. Such swings need the model's uniform layer, and may not be real. Up to 400 °C the film is etched as NiCl2 in only some functionals (325 to 400 °C in RPBE), so that may be their error. At 325 °C that gas's vapour pressure is about 1e-2 Pa in rev-vdW-DF2, 1e-7 Pa in r²SCAN+rVV10, 1e-3 Pa in optB88-vdW and 1e8 Pa in RPBE. In rev-vdW-DF2 at 175 to 400 °C a dose converts or removes nearly all of the main solid in the one layer within reach, so with a deeper reach it might go on.", "rev-vdW-DF2": 300.0, "r²SCAN+rVV10": 300.0, "optB88-vdW": 300.0, "RPBE": 225.0}], "agreement": {"margin": 25.0, "all methods but RPBE": {"on_each_member's_sign": {"agree": 3, "disagree": 0, "too_close_to_tell": 9}, "on_each_pair's_order": {"agree": 27, "disagree": 0, "too_close_to_tell": 39}}, "all methods": {"on_each_member's_sign": {"agree": 1, "disagree": 0, "too_close_to_tell": 11}, "on_each_pair's_order": {"agree": 9, "disagree": 0, "too_close_to_tell": 57}}, "r²SCAN+rVV10 against rev-vdW-DF2": {"on_each_member's_sign": {"agree": 3, "disagree": 0, "too_close_to_tell": 9}, "on_each_pair's_order": {"agree": 27, "disagree": 0, "too_close_to_tell": 39}, "mean_difference": -16.7, "mean_absolute_difference_as_percent_of_the_mean_size": 22.9, "mean_absolute_difference_in_changes_between_members_as_percent_of_their_mean_size": 25.2}, "optB88-vdW against rev-vdW-DF2": {"on_each_member's_sign": {"agree": 3, "disagree": 0, "too_close_to_tell": 9}, "on_each_pair's_order": {"agree": 27, "disagree": 0, "too_close_to_tell": 39}, "mean_difference": -4.17, "mean_absolute_difference_as_percent_of_the_mean_size": 5.7, "mean_absolute_difference_in_changes_between_members_as_percent_of_their_mean_size": 6.3}, "RPBE against rev-vdW-DF2": {"on_each_member's_sign": {"agree": 1, "disagree": 0, "too_close_to_tell": 11}, "on_each_pair's_order": {"agree": 9, "disagree": 0, "too_close_to_tell": 57}, "mean_difference": -54.2, "mean_absolute_difference_as_percent_of_the_mean_size": 74.3, "mean_absolute_difference_in_changes_between_members_as_percent_of_their_mean_size": 79.5}}}]}